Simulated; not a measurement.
{"formula": "Ca3EuTi4O12", "space_group": "Pm", "property": "altermagnetism and spin splitting", "method": {"name": "r²SCAN", "program": "dft", "known_error": "Its classing of a given order agreed with a second analysis for all 137 antiferromagnets in our tests, so it is as sure as the calculated order and structure."}, "notes": ["These values belong to the calculated collinear order, which may well not be the real one, and another order would have others.", "In the calculated order, spins are opposed in all of the Eu–Eu pairs at 5.40 Å and in none at 5.47 Å. The real crystal's pattern can be another.", "The remaining notes are on the crystal's structure and ground state.", "r²SCAN can make the volume of a compound of divalent Eu 5% too small.", "r²SCAN can choose the wrong magnetic order in a metal."], "caution": "The crystal's structure or ground state is in some doubt; see the notes after the results.", "values": {"is_altermagnet": false, "largest_spin_moment_within_a_sphere_μB": 6.45}, "structure": {"cell": {"a": 5.398, "b": 7.667, "c": 5.468, "beta": 90.06}, "sites": [["Ca", "1a", 0, 0, 0], ["Ca", "1a", 0.4857, 0, 0.5041], ["Ca", "1b", 0.5014, 0.5, 0.5828], ["Eu", "1b", 0.9841, 0.5, 0.0796], ["Ti", "2c", 0.4918, 0.2474, 0.0425], ["Ti", "2c", 0.9926, 0.248, 0.5421], ["O", "1a", 0.5693, 0, 0.0653], ["O", "1a", 0.9181, 0, 0.5554], ["O", "1b", 0.0681, 0.5, 0.5345], ["O", "1b", 0.4282, 0.5, 0.0202], ["O", "2c", 0.2024, 0.2116, 0.2517], ["O", "2c", 0.28, 0.2086, 0.7547], ["O", "2c", 0.703, 0.2909, 0.3303], ["O", "2c", 0.7786, 0.2826, 0.8268]], "relaxed_in": "r²SCAN", "starting_structure": "a guess, made by putting other elements into another crystal's structure, and relaxing or resizing it with learned potentials"}, "ground_state": {"method": "r²SCAN", "program": "dft", "energy_above_hull_meV_per_atom": 0, "magnetic_order": "antiferromagnetic", "kind_of_order_is_decided_in_this_method": false}, "notes_on_the_results": {"notes": ["It isn't an altermagnet, since a translation takes one spin's atoms to the other's, which makes the two spins' bands the same at every k-point. None of the orders that were searched is one.", "The remaining notes are on the crystal's structure and ground state.", "The magnetic order is undecided, since the lowest states are too close to rank with confidence.", "r²SCAN puts europium's filled 4f states too high, which often closes a gap. In that functional the crystal's electrons nearly fill whole bands, so the real one may well be a semiconductor."]}}